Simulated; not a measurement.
{"property": "segregation of a dopant, solute or vacancy to a planar fault", "host": "Mo", "host_structure": "bcc", "fault": "top of the slip by 1/2[1 -1 1] on (1 1 0)", "guest": "Mg on a site of Mo", "series": ["Guests on sites of Mo at the top of the slip by 1/2[1 -1 1] on (1 1 0) in bcc Mo"], "definition": "A segregation energy is that of the cell with the guest at a site, less that with it at the reference, 10.1 Å from the fault's middle. A negative one means that the fault binds the guest. The crystal has slipped by 0.50 of the vector, where its energy is highest, so a negative one lowers the barrier to slip.", "method": "r²SCAN, with plane waves and PAW, in a fixed periodic cell of 120 sites, in which the faults lie 22 Å apart and the guest 8.9 Å from its images. The learned potential PET-MAD, which knows no charge, relaxed 15 starts, with the guest or its neighbours pushed off each site. r²SCAN relaxed every atom, from each ideal site, keeping each start's symmetry, with each atomic plane's centre held sideways. The plane waves faded out smoothly about a cutoff of 450 eV, with Gaussian smearing of 0.2 eV, and energies are taken to zero width. It was relaxed on 4×3×1 k-points, and its energy is on 7×6×2 (generalised). The DFT code's search for lower electronic states ran on each final structure, on the coarser mesh, and included magnetic ones. PBEsol and RPBE repeated the main sites as single points on r²SCAN's structures, at 300 and 300 eV. The structures were scaled by 0.993 for PBEsol and 1.008 for RPBE, which brings the pure host to that functional's own volume. There is no spin–orbit coupling, and no vibration or temperature. Neighbours are listed out to 3.33 Å, or to 1.22 times the nearest one's distance if that is more.", "known_errors": "These segregation energies haven't been checked against measurements. Wider or longer cells, or denser k-meshes, moved the energies of ten substitutional solutes in nonmagnetic elemental metals by 0.005 eV (5%) on average, and at most by 0.02. Larger cells weren't tried in compounds. A search with three times the starts and no symmetry changed one of 13 cases drawn at random, none of them an interstitial, by over 0.01 eV. That was Ni in TiN, by 0.06, which can leave its site in several directions. A metal's expansion is an estimate, corrected by the finer mesh's stress and a guessed stiffness, and can differ by 0.05 Å from its relaxed structure's.", "segregation_energy_on_the_site_nearest_the_fault's_middle_eV": {"r2SCAN": -0.406, "PBEsol": -0.343, "RPBE": -0.344}, "agreement": "The methods agree on the sign. They span 0.063, or 17% of their mean size.", "sites": [{"height_ang": -1.21, "segregation_energy_eV": {"r2SCAN": -0.406, "PBEsol": -0.343, "RPBE": -0.344}, "r2SCAN": {"without_the_guest": {"neighbours_ang": "2 Mo at 2.723, 4 Mo at 2.729, 2 Mo at 2.787, 2 Mo at 3.145, 2 Mo at 3.151", "bader_charge_e": -0.01}, "neighbours_ang": "2 Mo at 2.764, 2 Mo at 2.774, 2 Mo at 2.787, 2 Mo at 2.827, 2 Mo at 3.111, 2 Mo at 3.127", "move_off_the_site_ang": 0.0, "bader_charge_e": 1.55, "segregation_on_the_coarser_mesh_eV": -0.42}}, {"height_ang": -3.44, "segregation_energy_eV": {"r2SCAN": 0.074, "PBEsol": 0.105, "RPBE": 0.092}, "r2SCAN": {"without_the_guest": {"neighbours_ang": "4 Mo at 2.723, 4 Mo at 2.729, 4 Mo at 3.146, 2 Mo at 3.151", "bader_charge_e": 0.0}, "neighbours_ang": "4 Mo at 2.775, 2 Mo at 2.782, 2 Mo at 2.793, 2 Mo at 3.091, 2 Mo at 3.117, 2 Mo at 3.130", "move_off_the_site_ang": 0.0, "bader_charge_e": 1.56, "segregation_on_the_coarser_mesh_eV": 0.053}}, {"height_ang": -5.66, "segregation_energy_eV": {"r2SCAN": 0.037}, "r2SCAN": {"without_the_guest": {"neighbours_ang": "2 Mo at 2.723, 6 Mo at 2.729, 2 Mo at 3.146, 4 Mo at 3.152", "bader_charge_e": 0.0}, "neighbours_ang": "8 Mo at 2.778, 2 Mo at 3.112, 2 Mo at 3.117, 2 Mo at 3.130", "move_off_the_site_ang": 0.0, "bader_charge_e": 1.56, "segregation_on_the_coarser_mesh_eV": 0.029}}, {"height_ang": -7.89, "segregation_energy_eV": {"r2SCAN": 0.001}, "r2SCAN": {"without_the_guest": {"neighbours_ang": "8 Mo at 2.729, 6 Mo at 3.151", "bader_charge_e": 0.0}, "neighbours_ang": "7 Mo at 2.778, 1 Mo at 2.782, 4 Mo at 3.118, 2 Mo at 3.129", "move_off_the_site_ang": 0.0, "bader_charge_e": 1.56, "segregation_on_the_coarser_mesh_eV": -0.007}}, {"height_ang": -10.11, "role": "the reference", "stands_at_eV": 0.0, "r2SCAN": {"without_the_guest": {"neighbours_ang": "8 Mo at 2.729, 6 Mo at 3.151", "bader_charge_e": 0.0}, "neighbours_ang": "7 Mo at 2.778, 1 Mo at 2.782, 4 Mo at 3.119, 2 Mo at 3.130", "move_off_the_site_ang": 0.0, "bader_charge_e": 1.56}}], "change_in_the_fault's_energy_for_each_percent_of_those_sites_mJ_per_m2": {"about": "It's an estimate for dilute guests spread at random, with no segregation. One part sums the energies on the 6 atomic planes of Mo nearest the fault, and is uncertain by about 0.7, from the reference alone. The other is from the fault's own stress, as each per cent changes the lattice by +0.016%, taken as alike along all axes.", "r2SCAN": -13.1, "its_parts": {"from_the_sites": -13.4, "from_the_lattice": 0.3}}, "relaxation_volume_at_the_reference_from_the_cell's_pressure_r2SCAN_ang3": 0.8, "clean_fault_r2SCAN": {"energy_mJ_per_m2": 1555, "expansion_along_the_normal_ang": 0.18, "volume_for_each_site_ang3": 15.77}, "perfect_crystal_r2SCAN": {"space_group": "Im-3m (229)", "unstrained_cell_to_which_the_indices_refer": {"a_ang": 3.151, "b_ang": 3.151, "c_ang": 3.151, "alpha": 90.0, "beta": 90.0, "gamma": 90.0}, "bulk_modulus_at_fixed_shape_and_sites_GPa": 272}, "structures_r2SCAN": {"about": "The atoms are those nearest the guest, in Å from it, with z along the fault's normal.", "cell_ang": [[7.277, -5.145, 0.0], [1.819, 10.291, 0.0], [0.455, -1.286, 22.457]], "at_a_height_of_-1.21_ang": ["Mg 0.000 0.000 0.000", "Mo 0.917 1.310 -2.252", "Mo -0.921 -1.313 -2.252", "Mo 2.773 0.000 0.044", "Mo -2.776 -0.004 0.048", "Mo 1.379 -0.023 2.419", "Mo -1.384 0.027 2.420", "Mo -0.949 2.663 -0.012", "Mo 0.946 -2.665 -0.014", "Mo -1.799 1.266 -2.199", "Mo 1.797 -1.266 -2.201", "Mo 1.790 2.562 -0.010", "Mo -1.796 -2.562 -0.010", "Mo -0.477 -2.580 2.426", "Mo 0.473 2.580 2.427", "Mo 2.269 -2.544 2.412", "Mo -2.274 2.544 2.415", "Mo 3.638 -2.570 -0.028", "Mo -0.002 0.000 -4.455", "Mo 3.639 1.285 -2.226", "Mo -3.643 -1.285 -2.227", "Mo -0.015 3.868 -2.227", "Mo 0.011 -3.869 -2.226", "Mo 3.189 2.565 2.415", "Mo -3.189 -2.571 2.418", "Mo 4.108 0.008 2.453", "Mo -0.458 1.283 4.642", "Mo 0.454 -1.285 4.644"], "at_the_reference": ["Mg 0.000 0.000 0.000", "Mo -0.932 2.616 0.004", "Mo 2.777 -0.006 0.002", "Mo 0.926 1.310 -2.267", "Mo 0.929 -2.617 0.003", "Mo 0.926 1.309 2.270", "Mo -0.929 -1.313 -2.267", "Mo -2.780 0.003 0.003", "Mo -0.928 -1.311 2.271", "Mo -1.799 1.272 -2.205", "Mo 1.798 -1.274 -2.205", "Mo -1.799 1.272 2.210", "Mo 1.797 -1.274 2.210", "Mo 1.806 2.555 0.004", "Mo -1.807 -2.558 0.003", "Mo 3.638 -2.574 0.003", "Mo -0.006 3.866 -2.224", "Mo 3.646 1.283 -2.226", "Mo 0.000 -0.001 -4.461", "Mo -3.647 -1.285 -2.226", "Mo 0.005 -3.868 -2.226", "Mo 3.647 1.282 2.232", "Mo -0.007 3.866 2.231", "Mo 0.006 -3.869 2.230", "Mo -3.648 -1.285 2.231", "Mo -0.002 -0.001 4.468"]}, "run_times": ["r²SCAN relaxation of the perfect crystal, in the DFT code (1 atoms): 13 s on 8 vCPUs (AMD EPYC).", "r²SCAN single points of the perfect crystal, in the DFT code (10 atoms): 82 s on 8 vCPUs (AMD EPYC).", "r²SCAN relaxations and single points along a slip, in the DFT code (10 atoms): 1,217 s on 16 vCPUs (AMD EPYC).", "a search of a guest's sites and forms on the learned potential PET-MAD (120 atoms): 40 s on 16 vCPUs (AMD EPYC).", "r²SCAN runs of the wide cell without a guest, in the DFT code, 2 runs (120 atoms): 365 to 1,211 s each on 16 vCPUs (AMD EPYC).", "r²SCAN relaxation and single point of a guest at one site, in the DFT code, 5 runs (120 atoms): 1,989 to 2,474 s each on 16 vCPUs (AMD EPYC, Intel Xeon).", "PBEsol search for the perfect crystal's volume, in the DFT code (1 atoms): 5 s on 8 vCPUs (AMD EPYC).", "PBEsol single points on r²SCAN's structures, in the DFT code, 3 runs (120 atoms): 614 to 795 s each on 16 vCPUs (AMD EPYC).", "RPBE search for the perfect crystal's volume, in the DFT code (1 atoms): 6 s on 8 vCPUs (AMD EPYC).", "RPBE single points on r²SCAN's structures, in the DFT code, 3 runs (120 atoms): 602 to 706 s each on 16 vCPUs (AMD EPYC, Intel Xeon)."]}